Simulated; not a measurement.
{"formula": "SiS2", "space_group": "P2_1/c", "property": "Bader charges", "method": {"name": "r²SCAN+rVV10, with Bader's analysis of the density", "program": "our DFT code", "known_error": "In our tests on over 100 crystals, our DFT code's and VASP's mean charges of an element differed by 0.01 e in the median, and by about 0.3 e at most, in perchlorates, where our DFT code's match a calculation with all the electrons."}, "notes": ["A Bader charge is not an oxidation state: in a salt it's usually smaller, and in an alloy it also counts how the atoms share the space.", "Our own script averages the atoms' charges, and gives any maximum of the density on a bond between two like atoms of a non-metal or metalloid to those atoms.", "The remaining notes are on the crystal's structure and ground state.", "A crystal with this formula and space group has been made, but this one began from another, predicted structure, and needn't have the same arrangement of atoms.", "The gap in r²SCAN+rVV10 is typically 20 to 30% too narrow, by our tests."], "values": {"mean_charges_e": {"Si": 2.69, "S": -1.34}, "mean_basin_volumes_Å3": {"Si": 5.6, "S": 33.0}}, "structure": {"cell": {"a": 6.526, "b": 15.585, "c": 11.505, "beta": 90.95}, "sites": [["Si", "4e", 0.1611, 0.1574, 0.2836], ["Si", "4e", 0.1665, 0.5064, 0.2888], ["Si", "4e", 0.3351, 0.1485, 0.7246], ["Si", "4e", 0.3371, 0.6959, 0.219], ["S", "4e", 0.0869, 0.6765, 0.1001], ["S", "4e", 0.1551, 0.032, 0.2091], ["S", "4e", 0.1663, 0.2479, 0.1458], ["S", "4e", 0.223, 0.1064, 0.8891], ["S", "4e", 0.2808, 0.0353, 0.6247], ["S", "4e", 0.3306, 0.6124, 0.3655], ["S", "4e", 0.3439, 0.6752, 0.7807], ["S", "4e", 0.4182, 0.1716, 0.3984]], "relaxed_in": "r²SCAN+rVV10", "starting_structure": "a guess, made by putting other elements into another crystal's structure, and relaxing or resizing it with learned potentials"}, "ground_state": {"method": "r²SCAN+rVV10", "program": "our DFT code", "energy_above_hull_meV_per_atom": 0, "magnetic_order": "none"}, "notes_on_the_results": {"notes": ["The basins leave out 2% of the cell, where the density is under 0.001 electrons per bohr³."]}, "run_times": {"this_property": ["Our DFT code, r²SCAN+rVV10 single point with Bader charges (48 atoms, 36 k-points): 58 s on 16 vCPUs (AMD EPYC)."]}}